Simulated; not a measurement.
{"formula": "Fr3Sr2F7", "space_group": "I4/mmm", "property": "orbital make-up of the electronic states", "method": {"name": "r²SCAN, with Löwdin's projections of the states", "program": "our DFT code", "known_error": "In our tests on 61 crystals, our DFT code and VASP agreed within 0.05 eV on a centre and 1 point on a share nine times in ten, but another choice of orbitals often changes a share by 10 to 60% of itself, and typically moves a centre by 0.1 eV, or by 0.3 for an early metal's d and 0.7 for a metal's p."}, "notes": ["Our DFT code projects the states on free atoms' orbitals, made orthogonal by Löwdin's method, and our own script averages over energy, so counts and shares are approximate.", "A shell's centre is the mean energy of the middle 80% of its filled states, over all its element's atoms, and its marks are the means around their 10% and 90% points. Its count includes its share of the bonds, so a formally empty shell has one too.", "What a shell has below the lowest energy that is counted, as in the 2s bands of N, O and F, is left out, so its count can be short.", "Energies are from the valence-band top, and states are counted down to −12 eV. A shell may have gaps between its marks, so its centre is a mean and needn't be a level. Weight in a distant band can pull a mark far out, and the centre too.", "The shares of the highest filled and the lowest empty state are means over any states that are degenerate with them. Those within 0.3 eV can differ, since a flatter band nearby can outweigh that state.", "The empty d shell of Sr is projected on for the shares, and not for the counts.", "The d shell of Sr is wide enough to take in part of the neighbours' states, so its weight in the filled states can be too high.", "The values leave out spin–orbit coupling.", "The remaining notes are on the crystal's structure and ground state.", "Nearly all the compounds of Fr from which the hull is built are copies of like elements' compounds, so a missing competing phase is likelier than usual.", "The gap of a halide in r²SCAN is typically 25 to 35% too narrow, by our tests.", "With spin–orbit coupling a gap in r²SCAN is usually too narrow, so it needn't be nearer the real one than the gap without."], "caution": "Some of these results are doubtful; see the notes after them.", "structure": {"cell": {"a": 4.774, "c": 24.821}, "sites": [["Fr", "2a", 0, 0, 0], ["Fr", "4e", 0, 0, 0.1873], ["Sr", "4e", 0, 0, 0.403], ["F", "2b", 0, 0, 0.5], ["F", "4e", 0, 0, 0.3066], ["F", "8g", 0, 0.5, 0.0959]], "relaxed_in": "r²SCAN", "starting_structure": "a guess, made by putting other elements into another crystal's structure, with its cell estimated from like compounds, by learned potentials and a fit to DFT's volumes"}, "values": {"filled_shells": {"F 2p": {"electrons_per_atom": 5.8, "centre_eV": -0.71, "lower_mark_eV": -1.4, "upper_mark_eV": -0.1}}, "shares_within_0.3_eV_of_the_valence_band_top_percent": {"F 2p": 93, "Sr 4d": 1, "the rest": 6}, "shares_within_0.3_eV_of_the_conduction_band_bottom_percent": {"F 2p": 1, "Sr 4d": 1, "the rest": 98}, "shares_of_the_highest_filled_state_percent": {"F 2p": 92, "Sr 4d": 1, "the rest": 7}, "shares_of_the_lowest_empty_state_percent": {"the rest": 100}}, "ground_state": {"method": "r²SCAN", "program": "our DFT code", "energy_above_hull_meV_per_atom": 5, "magnetic_order": "none"}, "notes_on_the_results": {"notes": ["The rest of the states lies in shells that aren't named, such as most elements' outer s, or in no orbital, as between the atoms. At the conduction-band bottom it is so large that the named shells are a poor description. Most metals' empty p shells aren't projected on, so their neighbours' counts and shares take in part of that weight."]}, "run_times": {"this_property": ["Our DFT code, r²SCAN single point with density of states, 2 runs (12 atoms, 6×6×6 k-mesh, 12×12×12 k-mesh for the density of states): 13 to 36 s each on 16 vCPUs.", "Of these, the runs added for the analysis of the shells (methods run: r²SCAN) used 9.6 vCPU-minutes.", "Of these, the runs added for the analysis of the band edges (methods run: r²SCAN) used 3.5 vCPU-minutes.", "A calculation may also rest on runs that weren't added for it."]}}